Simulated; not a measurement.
{"property": "nucleation of a metal on a surface: a small cluster, flat against heaped", "metal": "Bi", "atoms": 4, "substrate": "Si(111), with one H on each top Si atom", "series": ["Bi clusters on Si(111), with one H on each top Si atom, by the number of atoms", "Clusters of 4 atoms on Si(111), with one H on each top Si atom, by the metal", "Clusters of 4 Bi atoms, by the substrate"], "slab": "The slab was cut from the bulk crystal, with 3 bilayers and an H-capped back. The lowest bilayer and its H are held. Its cell has 72 atoms.", "method": "Plane-wave PAW DFT, with a dipole correction, a 2×2 k-mesh and 0.03 eV of Gaussian smearing, from which the energies are extrapolated to none. r²SCAN+rVV10 (cutoff 510 eV) chose the structures. PBEsol (510 eV) and rev-vdW-DF2 (510 eV) relaxed those again wherever they give a value, with no wider search. All are on r²SCAN+rVV10's lattice. HSE06+D3(BJ) (510 eV) gives single points on r²SCAN+rVV10's structures. In the DFT code each final energy had a search for lower electronic states with collinear spins, which doesn't try every magnetic order. There is no spin–orbit, zero-point or thermal term, and no vibrations were calculated. The free atom is in each method's lowest state, which needn't be the real atom's.", "search": "The learned potentials PET-MAD-S v1.6.0 and PET-OMat-S v1.0.0 (with D3) and a third one relaxed 450 random, grown and altered starts, and any that split or came within 4.3 Å of its periodic image was dropped. r²SCAN+rVV10 at 450 eV on a 1×1 k-mesh shifted off Γ began to relax 15 of their low structures, and went on with 8, of which 4 had the full settings. A potential also chose some of the relaxations' steps, but every structure here ends on DFT's own forces (at most 0.06 eV/Å, or 0.08 in the other relaxed methods).", "definitions": "A cluster is heaped if an atom sits on top of others, or stands over 1.2 Å above one and clearly further from the slab, so an upright one counts. Any other is called flat, and can be tilted, puckered or even three-dimensional. Either may be a saddle. One under which a bond of the slab has parted counts apart, as reacted. Reactions, alloying and defects weren't searched for. But for their difference, the energies are of the lower of flat and heaped, and a positive binding is a gain.", "known_errors": "This method missed our own marks against measurements. In r²SCAN+rVV10, dimers' binding on metals had a median error of 47% (0.09 eV; always guessing the measured median gives 34%), too strong in 6 of 14, with the right sign in 10 of 11 changes over 0.1 eV. Lone atoms' binding, nearly all on metals, had a median error of 26% (0.53 eV; always guessing the measured median gives 15%), too strong in 21 of 26, with the right sign in 48 of 62 changes over 0.1 eV. Whether the flat cluster of six is the lower gave the observed wetting in 50 of 59 pairs, and wrongly said 'wets' in 9 and 'does not wet' in 0, while guessing that metals alone are wetted gets 50. No nitride, silica or passivated face was among these. A search of twice the effort from another seed, on 25 random pairs of this sort, ended over 0.1 eV lower for 8 of 129 structures and as much higher for 1 (by at most 1.2 eV, or 11% of that one's binding against free atoms). It found 6 forms that the first hadn't, and missed 3. With a denser mesh (and a metal one layer thicker) or a wider sheet, the binding per atom of 12 clusters of four against free atoms moved by at most 0.09 eV (2%). Heaped less flat moved by at most 0.11 eV (10% of its mean size), but for one case whose new search missed the lowest heap, by 2.0 eV.", "doubts": ["Some of these results are doubtful; see the notes after them."], "note": "Its flat form's atoms differ in height by 0.9 Å, so that form isn't a level layer.", "energies_eV": {"heaped less flat, for the whole cluster (positive if flat is lower)": {"r²SCAN+rVV10": -1.48, "PBEsol": -1.8, "rev-vdW-DF2": -1.62, "HSE06+D3(BJ)": -1.5}, "binding per atom, against lone adatoms": {"r²SCAN+rVV10": 1.89, "PBEsol": 2.29, "rev-vdW-DF2": 2.14, "HSE06+D3(BJ)": 1.93}, "binding of the last atom, against a lone adatom": {"r²SCAN+rVV10": 3.27, "PBEsol": 3.83, "rev-vdW-DF2": 3.54}, "binding per atom, against free atoms": {"r²SCAN+rVV10": 2.07, "PBEsol": 2.44, "rev-vdW-DF2": 2.35, "HSE06+D3(BJ)": 2.25}, "binding against two clusters, of 2 and 2 atoms": {"r²SCAN+rVV10": 3.29, "PBEsol": 3.37, "rev-vdW-DF2": 2.96, "HSE06+D3(BJ)": 3.37}}, "agreement_on_the_sign": {"heaped less flat, for the whole cluster (positive if flat is lower)": "all 4 methods agree", "binding per atom, against lone adatoms": "all 4 methods agree"}, "structures_in_r²SCAN+rVV10": {"surface_cell_ang": [[11.53, 0.0], [-5.77, 9.99]], "flat": {"shape": "three-dimensional", "raised_atoms": 0, "distances_between_neighbours_ang": [2.93, 2.93, 2.93, 2.93], "each_atom's_nearest_in_the_slab_ang": ["H 3.62", "H 3.02, H 3.34", "H 3.56", "H 3.12, H 3.20, H 3.23"], "heights_over_the_clean_slab's_highest_atom_but_H_ang": [4.6, 3.87, 4.57, 3.74], "largest_move_of_a_slab_atom_but_H_ang": 0.02, "bader_charge_e": 0.11, "atoms'_Hirshfeld_moments_muB": [-0.7, 0.7, -0.7, 0.7], "moment_of_the_cell_muB": 0.0, "highest_filled_and_lowest_empty_level_on_the_mesh_from_the_vacuum_eV": [-4.77, -3.65], "binding_within_the_cluster_lifted_off_and_frozen_eV": 6.26, "binding_of_that_frozen_cluster_to_the_slab_eV": 0.52, "distance_to_its_periodic_image_ang": 7.5, "atoms_from_its_middle_ang": ["Bi -1.06 -1.70 0.40", "Bi -1.69 1.07 -0.32", "Bi 1.08 1.69 0.38", "Bi 1.67 -1.06 -0.45"], "nearest_slab_atoms_ang": ["H -0.18 0.04 -2.73", "H 1.75 -3.33 -2.70", "H 3.71 0.06 -2.70", "H -2.10 3.38 -2.70", "H -4.02 0.04 -2.70"]}, "heaped": {"shape": "three-dimensional", "raised_atoms": 1, "distances_between_neighbours_ang": [2.98, 2.98, 2.98, 2.98, 2.98, 2.98], "each_atom's_nearest_in_the_slab_ang": ["H 3.16, H 3.52, H 3.62", "H 5.09", "H 3.15, H 3.61", "H 3.15, H 3.61, H 3.61"], "heights_over_the_clean_slab's_highest_atom_but_H_ang": [4.08, 6.55, 4.14, 4.11], "largest_move_of_a_slab_atom_but_H_ang": 0.03, "bader_charge_e": 0.08, "atoms'_Hirshfeld_moments_muB": [0.0, 0.0, 0.0, 0.0], "moment_of_the_cell_muB": 0.0, "highest_filled_and_lowest_empty_level_on_the_mesh_from_the_vacuum_eV": [-4.86, -3.57], "binding_within_the_cluster_lifted_off_and_frozen_eV": 7.84, "binding_of_that_frozen_cluster_to_the_slab_eV": 0.43, "distance_to_its_periodic_image_ang": 8.6, "atoms_from_its_middle_ang": ["Bi -1.51 -0.80 -0.64", "Bi -0.04 0.00 1.83", "Bi 1.47 -0.92 -0.58", "Bi 0.08 1.72 -0.61"], "nearest_slab_atoms_ang": ["H 0.08 0.00 -3.26", "H -3.77 0.00 -3.21", "H 2.00 3.32 -3.21", "H 1.99 -3.33 -3.21", "H -1.85 3.32 -3.21", "H -1.84 -3.33 -3.21"]}}, "states_in_HSE06+D3(BJ)": {"flat": {"moment_of_the_cell_muB": 0.0, "highest_filled_and_lowest_empty_level_on_the_mesh_from_the_vacuum_eV": [-4.9, -3.47]}, "heaped": {"moment_of_the_cell_muB": 0.0, "highest_filled_and_lowest_empty_level_on_the_mesh_from_the_vacuum_eV": [-5.12, -3.41]}, "clean slab": {"band_edges_from_the_vacuum_on_a_3x3_mesh_through_Gamma_eV": [-5.15, -3.44]}, "D3's_part_of_heaped_less_flat_which_can_jump_with_coordination_eV": 0.2}, "lone_adatom": {"binding_against_the_free_atom_eV": {"r²SCAN+rVV10": 0.18, "PBEsol": 0.15, "rev-vdW-DF2": 0.21, "HSE06+D3(BJ)": 0.32}, "in_r²SCAN+rVV10": {"each_atom's_nearest_in_the_slab_ang": ["H 3.18, H 3.18, H 3.18"], "heights_over_the_clean_slab's_highest_atom_but_H_ang": [3.74], "largest_move_of_a_slab_atom_but_H_ang": 0.01, "bader_charge_e": 0.05, "atoms'_Hirshfeld_moments_muB": [2.7], "moment_of_the_cell_muB": 3.0, "highest_filled_and_lowest_empty_level_on_the_mesh_from_the_vacuum_eV": [-4.94, -3.65]}}, "free_atom's_unpaired_electrons": {"r²SCAN+rVV10": 3.0, "PBEsol": 3.0, "rev-vdW-DF2": 3.0, "HSE06+D3(BJ)": 3.0}, "clean_slab_in_r²SCAN+rVV10": {"band_edges_from_the_vacuum_on_a_3x3_mesh_through_Gamma_eV": [-4.92, -3.63]}, "other_runs": "Those of the lone adatom, the clean slab and the other references are in this pair's record of two atoms, and each smaller cluster's in its own.", "notes_on_the_results": {"doubts": ["With 1 Bi a reacted structure lies lower in r²SCAN+rVV10, so the intact ones that the energies use are only metastable."]}, "run_times": ["relaxations with a learned potential, and not DFT, 5 runs (76 atoms): 1 to 13 s each on one shared H100.", "search for a cluster's structures on the learned potential PET-MAD-S v1.6.0 (76 atoms): 456 s on 8 vCPUs (AMD EPYC).", "search for a cluster's structures on the learned potential PET-OMat-S v1.0.0 (76 atoms): 543 s on 8 vCPUs (AMD EPYC).", "r²SCAN+rVV10 points of a first look at a cluster, in the DFT code, 4 runs (76 atoms): 76 to 312 s each on 8 vCPUs (Intel Xeon).", "r²SCAN+rVV10 points of a first look at a cluster (first steps chosen on PET-MAD-S v1.6.0, corrected to them), in the DFT code, 8 runs (76 atoms): 69 to 187 s each on 8 vCPUs (AMD EPYC, AMD EPYC 9755, Intel Xeon).", "r²SCAN+rVV10 points of a first look at a cluster (first steps chosen on PET-OMat-S v1.0.0, corrected to them), in the DFT code, 3 runs (76 atoms): 126 to 233 s each on 8 vCPUs (AMD EPYC 9755, Intel Xeon).", "r²SCAN+rVV10 points that relax a cluster, in the DFT code, 2 runs (76 atoms): 33 to 166 s each on 8 vCPUs (AMD EPYC 9755, Intel Xeon).", "r²SCAN+rVV10 points that relax a cluster (first steps chosen on PET-MAD-S v1.6.0, corrected to them), in the DFT code, 3 runs (76 atoms): 46 to 298 s each on 8 vCPUs (AMD EPYC 9755, Intel Xeon).", "r²SCAN+rVV10 points that relax a cluster (first steps chosen on PET-OMat-S v1.0.0, corrected to them), in the DFT code (76 atoms): 288 s on 8 vCPUs (Intel Xeon).", "r²SCAN+rVV10 points that relax a cluster, with the search for lower states, in the DFT code, 2 runs (76 atoms): 197 to 279 s each on 16 vCPUs (AMD EPYC, Intel Xeon).", "r²SCAN+rVV10 points that relax a cluster, with the search for lower states (first steps chosen on PET-MAD-S v1.6.0, corrected to them), in the DFT code, 2 runs (76 atoms): 146 to 893 s each on 16 vCPUs (AMD EPYC, Intel Xeon).", "PBEsol points that relax a cluster, with the search for lower states (first steps chosen on PET-MAD-S v1.6.0, corrected to them), in the DFT code (76 atoms): 134 s on 16 vCPUs (AMD EPYC).", "rev-vdW-DF2 points that relax a cluster, with the search for lower states (first steps chosen on PET-MAD-S v1.6.0, corrected to them), in the DFT code (76 atoms): 320 s on 16 vCPUs (Intel Xeon).", "HSE06+D3(BJ) single point of a cluster on its slab, with the search for lower states, in the DFT code, 2 runs (76 atoms): 847 to 947 s each on 32 vCPUs (AMD EPYC 9755).", "r²SCAN+rVV10 single points of a cluster lifted off its slab, with the search for lower states, in the DFT code, 2 runs (4 atoms): 104 to 238 s each on 8 vCPUs (AMD EPYC, Intel Xeon).", "PBEsol points that relax a cluster, with the search for lower states, in the DFT code (76 atoms): 95 s on 16 vCPUs (Intel Xeon).", "rev-vdW-DF2 points that relax a cluster, with the search for lower states, in the DFT code (76 atoms): 96 s on 16 vCPUs (Intel Xeon)."]}